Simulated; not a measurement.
{"formula": "Sc3WRu4", "space_group": "R-3m", "property": "orbital make-up of the electronic states", "method": {"name": "r²SCAN, with Löwdin's projections of the states", "program": "our DFT code", "known_error": "In our tests on 61 crystals, our DFT code and VASP agreed within 0.05 eV on a centre and 1 point on a share nine times in ten, but another choice of orbitals often changes a share by 10 to 60% of itself, and typically moves a centre by 0.1 eV, or by 0.3 for an early metal's d and 0.7 for a metal's p."}, "notes": ["Our DFT code projects the states on free atoms' orbitals, made orthogonal by Löwdin's method, and our own script averages over energy, so counts and shares are approximate.", "A shell's centre is the mean energy of the middle 80% of its filled states, over all its element's atoms, and its marks are the means around their 10% and 90% points. Its count includes its share of the bonds, so a formally empty shell has one too.", "Energies are from the Fermi level, and states are counted down to −12 eV, or −17 for Sc 3d and W 5d. A shell may have gaps between its marks, so its centre is a mean and needn't be a level. Weight in a distant band can pull a mark far out, and the centre too.", "Densities of states are of both spins, and are converged to about 5%, except beside narrow peaks and in dips. Those at the Fermi level are averaged over about 0.1 eV, so beside a steep edge they take in its tail.", "The rest of the states lies in shells that aren't named, such as most elements' outer s, or in no orbital, as between the atoms. Most metals' empty p shells aren't projected on, so their neighbours' counts and shares take in part of that weight.", "The d shell of Sc is wide enough to take in part of the neighbours' states, so its weight in the filled states and at the Fermi level can be too high.", "These states are calculated without spin–orbit coupling, which would split W 5d."], "structure": {"cell": {"a": 4.475, "c": 21.931}, "sites": [["Sc", "3a", 0, 0, 0], ["Sc", "6c", 0, 0, 0.2514], ["W", "3b", 0, 0, 0.5], ["Ru", "6c", 0, 0, 0.1299], ["Ru", "6c", 0, 0, 0.3805]], "relaxed_in": "r²SCAN", "starting_structure": "a guess, made by putting other elements into another crystal's structure, and relaxing or resizing it with learned potentials"}, "values": {"filled_shells": {"Sc 3d": {"electrons_per_atom": 1.8, "centre_eV": -2.16, "lower_mark_eV": -4.0, "upper_mark_eV": -0.6}, "W 5d": {"electrons_per_atom": 4.7, "centre_eV": -3.25, "lower_mark_eV": -4.4, "upper_mark_eV": -1.0}, "Ru 4d": {"electrons_per_atom": 7.4, "centre_eV": -2.34, "lower_mark_eV": -4.1, "upper_mark_eV": -0.9}}, "states_at_the_fermi_level_per_eV_per_atom": 0.28, "mean_states_per_eV_per_atom_in_ranges_from_the_fermi_level": {"−1.5 to 0 eV": 0.99, "−0.3 to 0 eV": 0.36, "0 to 0.3 eV": 0.23, "0 to 1.5 eV": 0.53}, "shares_at_the_fermi_level_percent": {"Ru 4d": 34, "Sc 3d": 18, "W 5d": 15, "the rest": 32}, "states_at_the_fermi_level_per_eV_per_atom_of_its_element": {"Sc 3d": 0.14, "W 5d": 0.34, "Ru 4d": 0.19}}, "ground_state": {"method": "r²SCAN", "program": "our DFT code", "energy_above_hull_meV_per_atom": 0, "magnetic_order": "none"}, "notes_on_the_results": {"notes": ["Within 1.5 eV of the Fermi level the density of states, per eV and atom and averaged over about 0.1 eV, is highest (1.86) at −1.40 eV. Within 1.5 eV of the Fermi level it is lowest (0.076) at +0.60 eV."]}, "run_times": {"this_property": ["Our DFT code, r²SCAN single point with density of states (8 atoms, 9×9×9 k-mesh, 17×17×17 k-mesh for the density of states): 23 s on 16 vCPUs (AMD EPYC)."]}}